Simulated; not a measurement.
{"property": "nucleation of a metal on a surface: a small cluster, flat against heaped", "metal": "Nb", "atoms": 5, "substrate": "bare α-Al₂O₃(0001)", "series": ["Nb clusters on bare α-Al₂O₃(0001), by the number of atoms", "Clusters of 5 atoms on bare α-Al₂O₃(0001), by the metal", "Clusters of 5 Nb atoms, by the substrate"], "slab": "The slab was cut from the bulk crystal, with 4 Al–O₃–Al layers, of which the lowest is held. Its back is bare and relaxed. Its cell has 140 atoms.", "method": "Plane-wave PAW DFT, with a dipole correction, a 2×2 k-mesh and 0.03 eV of Gaussian smearing, from which the energies are extrapolated to none. r²SCAN+rVV10 (cutoff 570 eV) chose the structures. PBEsol (510 eV) and rev-vdW-DF2 (510 eV) relaxed those again wherever they give a value, with no wider search. All are on r²SCAN+rVV10's lattice. In the DFT code each final energy had a search for lower electronic states with collinear spins, which doesn't try every magnetic order. There is no spin–orbit, zero-point or thermal term, and no vibrations were calculated. The free atom is in each method's lowest state, which needn't be the real atom's.", "search": "The learned potentials PET-MAD-S v1.6.0 and PET-OMat-S v1.0.0 (with D3) and a third one relaxed 510 random, grown and altered starts, and any that split or came within 4.3 Å of its periodic image was dropped. r²SCAN+rVV10 at 450 eV on a 1×1 k-mesh shifted off Γ began to relax 20 of their low structures, and went on with 6, of which 3 had the full settings. A potential also chose some of the relaxations' steps, but every structure here ends on DFT's own forces (at most 0.06 eV/Å, or 0.08 in the other relaxed methods).", "definitions": "A cluster is heaped if an atom sits on top of others, or stands over 1.2 Å above one and clearly further from the slab, so an upright one counts. Any other is called flat, and can be tilted, puckered or even three-dimensional. Either may be a saddle. One under which a bond of the slab has parted counts apart, as reacted. Reactions, alloying and defects weren't searched for. But for their difference, the energies are of the lower of flat and heaped, and a positive binding is a gain.", "known_errors": "This method missed our own marks against measurements. In r²SCAN+rVV10, dimers' binding on metals had a median error of 47% (0.09 eV; always guessing the measured median gives 34%), too strong in 6 of 14, with the right sign in 10 of 11 changes over 0.1 eV. Lone atoms' binding, nearly all on metals, had a median error of 26% (0.53 eV; always guessing the measured median gives 15%), too strong in 21 of 26, with the right sign in 48 of 62 changes over 0.1 eV. Whether the flat cluster of six is the lower gave the observed wetting in 50 of 59 pairs, and wrongly said 'wets' in 9 and 'does not wet' in 0, while guessing that metals alone are wetted gets 50. No nitride, silica or passivated face was among these. A search of twice the effort from another seed, on 25 random pairs of this sort, ended over 0.1 eV lower for 8 of 129 structures and as much higher for 1 (by at most 1.2 eV, or 11% of that one's binding against free atoms). It found 6 forms that the first hadn't, and missed 3. With a denser mesh (and a metal one layer thicker) or a wider sheet, the binding per atom of 12 clusters of four against free atoms moved by at most 0.09 eV (2%). Heaped less flat moved by at most 0.11 eV (10% of its mean size), but for one case whose new search missed the lowest heap, by 2.0 eV.", "doubts": ["Some of these results are doubtful; see the notes after them."], "note": "Its flat form's atoms differ in height by 1.8 Å, so that form isn't a level layer.", "energies_eV": {"heaped less flat, for the whole cluster (positive if flat is lower)": {"r²SCAN+rVV10": 0.2, "PBEsol": 0.07, "rev-vdW-DF2": -0.02}, "binding per atom, against lone adatoms": {"r²SCAN+rVV10": 1.64, "PBEsol": 2.17, "rev-vdW-DF2": 1.97}, "binding of the last atom, against a lone adatom": {"r²SCAN+rVV10": 2.3, "PBEsol": 3.01, "rev-vdW-DF2": 2.73}, "energy per atom over the bulk metal": {"r²SCAN+rVV10": 1.95, "PBEsol": 2.04, "rev-vdW-DF2": 1.92}, "binding per atom, against free atoms": {"r²SCAN+rVV10": 4.81, "PBEsol": 5.67, "rev-vdW-DF2": 5.42}, "binding against two clusters, of 3 and 2 atoms": {"r²SCAN+rVV10": 2.94, "PBEsol": 3.65, "rev-vdW-DF2": 3.38}}, "agreement_on_the_sign": {"heaped less flat, for the whole cluster (positive if flat is lower)": "too close to tell, as a value is within 0.05 eV of zero", "binding per atom, against lone adatoms": "all 3 methods agree"}, "structures_in_r²SCAN+rVV10": {"surface_cell_ang": [[12.58, 0.0], [-6.29, 10.89]], "flat": {"shape": "three-dimensional", "raised_atoms": 0, "distances_between_neighbours_ang": [2.33, 2.37, 2.6, 2.63, 2.68, 2.69, 2.83, 3.25], "each_atom's_nearest_in_the_slab_ang": ["O 2.19", "O 2.13, O 2.25, O 2.31", "Al 2.88", "O 2.13, O 2.45", "Al 2.84"], "heights_over_the_clean_slab's_highest_atom_but_H_ang": [1.89, 1.47, 3.11, 1.7, 3.25], "largest_move_of_a_slab_atom_but_H_ang": 0.59, "atoms'_Hirshfeld_moments_muB": [0.6, 0.9, 0.1, -0.8, -0.1], "moment_of_the_cell_muB": 1.0, "highest_filled_and_lowest_empty_level_on_the_mesh_from_the_vacuum_eV": [-3.69, -2.9], "binding_within_the_cluster_lifted_off_and_frozen_eV": 14.92, "binding_of_that_frozen_cluster_to_the_slab_eV": 9.14, "distance_to_its_periodic_image_ang": 8.8, "atoms_from_its_middle_ang": ["Nb -0.05 -1.57 -0.39", "Nb -1.27 1.40 -0.82", "Nb 0.68 0.87 0.82", "Nb 2.26 -0.20 -0.58", "Nb -1.61 -0.50 0.96"], "nearest_slab_atoms_ang": ["O -0.10 1.09 -2.56", "O 1.80 -0.98 -2.52", "O -0.86 -1.57 -2.43", "O -2.60 0.59 -2.44", "O -1.76 2.99 -2.42", "O 2.67 1.42 -2.37", "Al 1.18 2.16 -1.70", "Al 2.14 -2.66 -1.74", "O 4.33 -0.54 -2.37", "Al -2.46 -1.06 -1.69", "Al -1.48 1.54 -3.76", "O 0.80 -3.58 -2.41", "Al 2.95 -0.01 -3.67", "Al 0.27 -0.50 -3.39"]}, "heaped": {"shape": "three-dimensional", "raised_atoms": 1, "distances_between_neighbours_ang": [2.29, 2.49, 2.55, 2.62, 2.63, 2.71, 2.78, 2.84, 2.99], "each_atom's_nearest_in_the_slab_ang": ["Al 4.36", "O 2.20", "O 2.13", "O 2.17", "Al 2.81"], "heights_over_the_clean_slab's_highest_atom_but_H_ang": [4.03, 1.91, 1.73, 1.76, 3.27], "largest_move_of_a_slab_atom_but_H_ang": 0.5, "atoms'_Hirshfeld_moments_muB": [0.3, -0.4, 0.2, 0.5, 0.4], "moment_of_the_cell_muB": 1.0, "highest_filled_and_lowest_empty_level_on_the_mesh_from_the_vacuum_eV": [-3.64, -3.05], "binding_within_the_cluster_lifted_off_and_frozen_eV": 16.38, "binding_of_that_frozen_cluster_to_the_slab_eV": 7.48, "distance_to_its_periodic_image_ang": 9.1, "atoms_from_its_middle_ang": ["Nb 0.01 -0.34 1.49", "Nb -0.62 -1.74 -0.63", "Nb -1.34 0.63 -0.81", "Nb 1.49 -0.32 -0.78", "Nb 0.46 1.77 0.73"], "nearest_slab_atoms_ang": ["O -0.57 0.97 -2.76", "O 1.32 -1.09 -2.80", "O -1.35 -1.69 -2.71", "O -3.10 0.50 -2.62", "O 2.18 1.33 -2.65", "Al -2.97 -1.18 -2.07", "Al 1.62 -2.75 -2.08", "Al 0.71 2.10 -2.05", "O 0.29 -3.70 -2.69", "O 3.82 -0.64 -2.62", "O -2.23 2.92 -2.67", "Al -0.21 -0.60 -3.67", "Al -2.00 1.47 -3.92", "Al 2.46 -0.10 -3.92"]}}, "lone_adatom": {"binding_against_the_free_atom_eV": {"r²SCAN+rVV10": 3.18, "PBEsol": 3.5, "rev-vdW-DF2": 3.45}, "in_r²SCAN+rVV10": {"each_atom's_nearest_in_the_slab_ang": ["O 2.13, O 2.17, O 2.18"], "heights_over_the_clean_slab's_highest_atom_but_H_ang": [1.41], "largest_move_of_a_slab_atom_but_H_ang": 0.62, "bader_charge_e": 0.92, "atoms'_Hirshfeld_moments_muB": [1.7], "moment_of_the_cell_muB": 1.0, "highest_filled_and_lowest_empty_level_on_the_mesh_from_the_vacuum_eV": [-4.1, -2.86]}}, "free_atom's_unpaired_electrons": {"r²SCAN+rVV10": 5.0, "PBEsol": 5.0, "rev-vdW-DF2": 5.0, "HSE06+D3(BJ)": 5.0}, "bulk_metal_cohesive_energy_eV": {"r²SCAN+rVV10": 6.76, "PBEsol": 7.7, "rev-vdW-DF2": 7.34}, "clean_slab_in_r²SCAN+rVV10": {"band_edges_from_the_vacuum_on_a_3x3_mesh_through_Gamma_eV": [-6.64, -1.28]}, "other_runs": "Those of the lone adatom, the clean slab and the other references are in this pair's record of two atoms, and each smaller cluster's in its own.", "notes_on_the_results": {"doubts": ["The program questioned the state or energy of the free atom in PBEsol (fractionally_occupied_shell) and the free atom in rev-vdW-DF2 (fractionally_occupied_shell)."]}, "run_times": ["relaxations with a learned potential, and not DFT, 5 runs (145 atoms): 2 to 30 s each on one shared H100.", "search for a cluster's structures on the learned potential PET-MAD-S v1.6.0 (145 atoms): 1,202 s on 8 vCPUs (AMD EPYC).", "search for a cluster's structures on the learned potential PET-OMat-S v1.0.0 (145 atoms): 788 s on 8 vCPUs (Intel Xeon).", "r²SCAN+rVV10 points of a first look at a cluster, in the DFT code, 11 runs (145 atoms): 282 to 1,161 s each on 8 vCPUs (AMD EPYC, AMD EPYC 9755, Intel Xeon).", "r²SCAN+rVV10 points of a first look at a cluster (first steps chosen on PET-OMat-S v1.0.0, corrected to them), in the DFT code, 5 runs (145 atoms): 253 to 1,108 s each on 8 vCPUs (AMD EPYC, Intel Xeon).", "r²SCAN+rVV10 points of a first look at a cluster (first steps chosen on PET-MAD-S v1.6.0, corrected to them), in the DFT code, 4 runs (145 atoms): 318 to 1,337 s each on 8 vCPUs (AMD EPYC 9755, Intel Xeon).", "r²SCAN+rVV10 points that relax a cluster (first steps chosen on PET-OMat-S v1.0.0, corrected to them), in the DFT code, 3 runs (145 atoms): 536 to 1,895 s each on 8 vCPUs (AMD EPYC, Intel Xeon).", "r²SCAN+rVV10 points that relax a cluster, in the DFT code, 2 runs (145 atoms): 362 to 541 s each on 8 vCPUs (AMD EPYC, Intel Xeon).", "r²SCAN+rVV10 points that relax a cluster (first steps chosen on PET-MAD-S v1.6.0, corrected to them), in the DFT code (145 atoms): 357 s on 8 vCPUs (AMD EPYC).", "r²SCAN+rVV10 points that relax a cluster, with the search for lower states, in the DFT code, 2 runs (145 atoms): 1,851 to 8,947 s each on 16 vCPUs (Intel Xeon).", "r²SCAN+rVV10 points that relax a cluster, with the search for lower states (first steps chosen on PET-OMat-S v1.0.0, corrected to them), in the DFT code (145 atoms): 1,806 s on 16 vCPUs (Intel Xeon).", "PBEsol points that relax a cluster, with the search for lower states, in the DFT code, 2 runs (145 atoms): 434 to 445 s each on 16 vCPUs (AMD EPYC).", "rev-vdW-DF2 points that relax a cluster, with the search for lower states, in the DFT code, 2 runs (145 atoms): 598 to 796 s each on 16 vCPUs (AMD EPYC, Intel Xeon).", "r²SCAN+rVV10 single points of a cluster lifted off its slab, with the search for lower states, in the DFT code, 2 runs (5 atoms): 384 to 420 s each on 8 vCPUs (AMD EPYC, Intel Xeon)."]}